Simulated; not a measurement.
{"formula": "Rb4HgCl6", "space_group": "R-3c", "property": "orbital make-up of the electronic states", "method": {"name": "r²SCAN+rVV10, with Löwdin's projections of the states", "program": "our DFT code", "known_error": "In our tests on 61 crystals, our DFT code and VASP agreed within 0.05 eV on a centre and 1 point on a share nine times in ten, but another choice of orbitals often changes a share by 10 to 60% of itself, and typically moves a centre by 0.1 eV, or by 0.3 for an early metal's d and 0.7 for a metal's p."}, "notes": ["Our DFT code projects the states on free atoms' orbitals, made orthogonal by Löwdin's method, and our own script averages over energy, so counts and shares are approximate.", "A shell's centre is the mean energy of the middle 80% of its filled states, over all its element's atoms, and its marks are the means around their 10% and 90% points. Its count includes its share of the bonds, so a formally empty shell has one too.", "Energies are from the valence-band top, and states are counted down to −17 eV. A shell may have gaps between its marks, so its centre is a mean and needn't be a level. Weight in a distant band can pull a mark far out, and the centre too.", "The shares of the highest filled and the lowest empty state are means over any states that are degenerate with them. Those within 0.3 eV can differ, since a flatter band nearby can outweigh that state.", "These states are calculated without spin–orbit coupling, which would split Hg 5d and Rb 4p.", "The remaining notes are on the crystal's structure and ground state.", "The gap of a halide in r²SCAN+rVV10 is typically 25 to 35% too narrow, by our tests."], "caution": "Some of these results are doubtful; see the notes after them.", "values": {"filled_shells": {"Rb 4p": {"electrons_per_atom": 6.0, "centre_eV": -8.75, "lower_mark_eV": -8.9, "upper_mark_eV": -8.7}, "Hg 5d": {"electrons_per_atom": 10.0, "centre_eV": -4.96, "lower_mark_eV": -5.2, "upper_mark_eV": -3.5}, "Cl 3p": {"electrons_per_atom": 5.7, "centre_eV": -1.15, "lower_mark_eV": -2.5, "upper_mark_eV": -0.4}}, "shares_within_0.3_eV_of_the_valence_band_top_percent": {"Cl 3p": 87, "Hg 5d": 12, "the rest": 2}, "shares_within_0.3_eV_of_the_conduction_band_bottom_percent": {"Cl 3p": 31, "the rest": 69}, "shares_of_the_highest_filled_state_percent": {"Cl 3p": 87, "Hg 5d": 12, "the rest": 1}, "shares_of_the_lowest_empty_state_percent": {"Cl 3p": 26, "the rest": 74}}, "structure": {"cell": {"a": 12.351, "c": 15.501}, "sites": [["Rb", "6a", 0, 0, 0.25], ["Rb", "18e", 0.3774, 0, 0.25], ["Hg", "6b", 0, 0, 0], ["Cl", "36f", 0.0301, 0.1919, 0.3992]], "relaxed_in": "r²SCAN+rVV10", "starting_structure": "a guess, made by putting other elements into another crystal's structure, and relaxing or resizing it with learned potentials"}, "ground_state": {"method": "r²SCAN+rVV10", "program": "our DFT code", "energy_above_hull_meV_per_atom": 0, "magnetic_order": "none"}, "notes_on_the_results": {"notes": ["The highest energy at which Rb 4p holds most of the states is −8.59 eV, and the next band begins 3.40 eV above that.", "The rest of the states lies in shells that aren't named, such as most elements' outer s, or in no orbital, as between the atoms. At the conduction-band bottom it is so large that the named shells are a poor description. Most metals' empty p shells aren't projected on, so their neighbours' counts and shares take in part of that weight."]}, "run_times": {"this_property": ["Our DFT code, r²SCAN+rVV10 single point with density of states (22 atoms, 3×3×3 k-mesh, 7×7×7 k-mesh for the density of states): 40 s on 16 vCPUs (Intel Xeon)."]}}